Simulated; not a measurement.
{"property": "local vibrational modes of a defect", "host": "monoclinic ZrO₂", "formula": "ZrO2", "defect": "Al on a site of Zr paired with C on a site of O", "symbol": "Al_Zr–C_O", "charge": "+2", "space_group_of_the_host": "P2_1/c", "series": ["Local modes of C on a site of O paired with another defect, in monoclinic ZrO₂", "Local modes of Al_Zr–C_O in monoclinic ZrO₂, by charge", "Local modes of Al_Zr–C_O(+2) across hosts"], "method": "Every value is calculated by DFT, and not measured, in the plane-wave PAW program VASP 6.6.1, and is in the meta-GGA r²SCAN unless it's under another method's name. The cell has 72 sites, on the lattice of r²SCAN in our DFT code, with one mean-value k-point, a cutoff of 500 eV and the PAW files Al, C_GW_new, O_GW_new and Zr_sv_GW. Its charge has a uniform background, and its forces no correction for that. Each run began with a rough one in PBEsol, from neutral atoms, whose mismatch in charge can set off a BRMIX warning there. The form and spin that it starts from were the lowest at this charge in HSE06, in a search of many sites, shapes and spins in our DFT code, on an earlier build, in which this charge is stable for some Fermi levels. That leaves out states whose carrier spreads into the host's bands. Such a search misses a lower form in about 4% of cases. r²SCAN relaxed that start, and moved each light atom (C#2 and Al#1) by ±0.02 Å along three axes. The other force constants began as the perfect supercell's in r²SCAN, with guessed springs for new bonds. Those that a local mode needs were then calculated, by further moves along it, until at least 95% of it lay along calculated moves. That analysis is by our own code. To compare methods, the screened hybrid HSE06 and the GGAs PBEsol and RPBE were each set to relax the defect in that cell, and to move it there along the highest of those modes, up to three (only the highest of a degenerate set), allowing for a small change in their shape. All keep that one lattice. Each method's own would change its values. There is no dispersion term, spin–orbit coupling, temperature or zero-point expansion of the lattice.", "lab_check": "For modes of heavier atoms, r²SCAN passed a check against 45 measured lines in semiconductors, with none in an oxide. It found no mode for one. Its harmonic values of the rest were 2.0% off on average and 9% at worst, and its changes between defects in one host were 8% off, with the right sign in 269 of the 270 that were over 3%. HSE06 was about 2% off, and PBEsol and RPBE 3 to 4% too low. Over both H and heavier atoms, 45 isotope shifts were 4.6% off. Most of the measured lines were read in abstracts, reviews and tables, and no mode in a gap of the host's bands was among them.", "known_error": "In 95 defects in oxides, nitrides and other crystals with wide gaps, a cell of about twice this size changed local modes by 0.5% on average and 2.6% at most, but for one that relaxed otherwise. A 2×2×2 k-mesh changed those of about 120 defects by 0.2% on average and 3% at most. Harder PAW files at 950 eV changed 115 defects' modes by 0.5% on average and 7% at most. Moving every atom changed three defects' by at most 0.2%. A mode near a band's edge can count as local in one cell and not in another, and one can be missed if it's weakly localised, above all in a gap, or if it lies mostly on a displaced neighbour. Under 1,000 cm⁻¹ HSE06's values, which come from its forces, are now and then rough. ", "definitions": "A local mode here lies outside the perfect crystal's phonon bands (over 1% above their top, or in a gap and 2.5% clear of them), and has at least 30% of its kinetic energy on the light atoms and their neighbours. The defect's other atoms may have modes of their own, which are given apart, and only where they were calculated and lie over 2% above the bands. The point group is that of the atoms within about 3 Å of the defect, to 0.05 Å. Modes that it makes degenerate are given as one, at their mean, since the cell's shape and its k-points can split them, and can lower the point group too. Wavenumbers are harmonic unless they're called anharmonic, and are for each element's commonest isotope. Whether a mode shows in infrared absorption or Raman scattering isn't calculated. A light atom's force constants and own wavenumbers are with every other atom held, along its three principal axes, and aren't lines of a spectrum. Its quartiles are those of the wavenumbers among which its kinetic energy along that axis is shared once all atoms move. Inside the host's bands these are rough, since they rest mostly on the perfect crystal's force constants, and are no sharp lines. A small v is a vacancy.", "structure_in_r²SCAN": {"shape": "One Al lies 0.78 Å from a 7-fold site of Zr, with 4 O at 1.82 to 1.93 Å and 1 C at 1.93 Å. One C lies between the sites, with 2 O at 1.34 to 1.39 Å, 1 Al at 1.93 Å and 1 Zr at 2.64 Å. A 3-fold site of O is empty, 2.66 Å from the Al and 1.75 Å from the C. Those two atoms are 1.93 Å apart.", "point_group": "C1", "atoms_Å": {"Al#1": "0.000 0.000 0.000", "C#2": "-1.744 -0.708 -0.431", "O#3": "-2.126 -1.611 0.483", "O#4": "-1.793 -1.191 -1.734", "O#5": "0.042 1.289 1.278", "O#6": "0.853 -1.262 -1.114", "O#7": "0.406 1.333 -1.274", "O#8": "0.399 -1.203 1.456", "Zr#9": "-3.293 0.165 -2.381"}, "largest_force_left_eV/Å": 0.007}, "electrons_in_r²SCAN": {"net_spin_μB": 1, "moments_in_the_atoms'_spheres_μB": {"C#2": 0.3, "O#3": 0.08, "Zr#9": 0.08}, "least_gap_within_one_spin_at_the_k_point_eV": 2.38, "energies_of_other_net_spins_above_it_unrelaxed_eV": {"3 μB": 4.3}}, "top_of_the_host's_phonon_bands_in_r²SCAN": "806 cm⁻¹, from the force constants of a perfect cell of 144 sites. Those lack the long-range field of the longest longitudinal optical waves, which may lie higher, or in a gap. Without that field a gap among the optical bands can also close, and a mode in it then isn't listed.", "local_modes": [{"r²SCAN_wavenumber_cm⁻¹": 1193, "degeneracy": 1, "lies": "48% above the host's phonon bands", "motion": "It mainly stretches O#3–C#2.", "shares_of_its_kinetic_energy": {"C#2": 0.62, "O#3": 0.33, "O#4": 0.03}, "moves_for_a_longest_of_1": {"Al#1": "-0.09 -0.03 -0.03", "C#2": "0.52 0.81 -0.27", "O#3": "-0.25 -0.46 0.34", "O#4": "-0.02 -0.13 -0.12"}, "changes_of_bonds_with_those_moves": {"C#2–O#3": 1.5, "C#2–O#4": 0.21, "Al#1–C#2": -0.81, "C#2–Zr#9": -0.16}, "isotopes_in_r²SCAN": [{"change": "¹³C in place of ¹²C at C#2", "wavenumber_cm⁻¹": 1164, "shift_cm⁻¹": -28.7}, {"change": "¹⁸O in place of ¹⁶O at O#3", "wavenumber_cm⁻¹": 1172, "shift_cm⁻¹": -21.4}], "by_method_cm⁻¹": {"r²SCAN": 1193, "HSE06": 1233, "PBEsol": 1192, "RPBE": 1181}, "methods'_range_as_%_of_their_mean": 4.3}, {"r²SCAN_wavenumber_cm⁻¹": 1010, "degeneracy": 1, "lies": "25% above the host's phonon bands", "motion": "It mainly stretches O#4–C#2.", "shares_of_its_kinetic_energy": {"C#2": 0.64, "O#4": 0.27, "O#3": 0.06}, "moves_for_a_longest_of_1": {"Al#1": "-0.09 -0.03 0.01", "C#2": "0.20 0.24 0.95", "O#3": "0.04 0.10 -0.24", "O#4": "-0.01 -0.31 -0.47"}, "changes_of_bonds_with_those_moves": {"C#2–O#3": -0.67, "C#2–O#4": 1.53, "Al#1–C#2": -0.57, "C#2–Zr#9": 0.75}, "isotopes_in_r²SCAN": [{"change": "¹³C in place of ¹²C at C#2", "wavenumber_cm⁻¹": 985, "shift_cm⁻¹": -25.0}, {"change": "¹⁸O in place of ¹⁶O at O#4", "wavenumber_cm⁻¹": 995, "shift_cm⁻¹": -14.7}], "by_method_cm⁻¹": {"r²SCAN": 1010, "HSE06": 1071, "PBEsol": 1036, "RPBE": 995}, "methods'_range_as_%_of_their_mean": 7.4}], "light_atoms_in_r²SCAN": [{"atom": "C#2", "neighbours_Å": {"O#3": 1.341, "O#4": 1.39, "Al#1": 1.931, "Zr#9": 2.639}, "principal_axes": [{"axis": "0.58 0.80 -0.16", "force_constant_eV/Å²": 43.9, "own_wavenumber_cm⁻¹": 997, "quartiles_cm⁻¹": [690, 1190, 1190]}, {"axis": "-0.13 -0.10 -0.99", "force_constant_eV/Å²": 30.8, "own_wavenumber_cm⁻¹": 835, "quartiles_cm⁻¹": [350, 1010, 1010]}, {"axis": "0.80 -0.60 -0.05", "force_constant_eV/Å²": 10.5, "own_wavenumber_cm⁻¹": 489, "quartiles_cm⁻¹": [390, 480, 540]}]}, {"atom": "Al#1", "neighbours_Å": {"O#5": 1.816, "O#6": 1.887, "O#7": 1.888, "O#8": 1.93, "C#2": 1.931}, "principal_axes": [{"axis": "-0.56 -0.70 -0.45", "force_constant_eV/Å²": 29.6, "own_wavenumber_cm⁻¹": 547, "quartiles_cm⁻¹": [400, 470, 690]}, {"axis": "-0.68 0.08 0.73", "force_constant_eV/Å²": 19.1, "own_wavenumber_cm⁻¹": 439, "quartiles_cm⁻¹": [300, 410, 510]}, {"axis": "0.48 -0.71 0.52", "force_constant_eV/Å²": 15.0, "own_wavenumber_cm⁻¹": 389, "quartiles_cm⁻¹": [250, 380, 420]}]}], "bonds_by_method_Å": {"mean from C#2 to O#3 and O#4": {"r²SCAN": 1.365, "HSE06": 1.356, "PBEsol": 1.359, "RPBE": 1.369}, "mean from Al#1 to O#5, O#6 and O#7": {"r²SCAN": 1.864, "HSE06": 1.869, "PBEsol": 1.876, "RPBE": 1.872}}, "host_crystal": {"primitive_cell_Å": ["5.1534 0.0000 -0.0098", "0.0000 5.2249 0.0000", "-0.8617 0.0000 5.2606"], "supercell_matrices": {"72 sites": [[-1, 1, 1], [-1, -1, 1], [1, 0, 2]]}}, "run_times": ["r²SCAN relaxation, force constants and local modes, in VASP, in the small cell (72 atoms): 5,306 s on 16 vCPUs (AMD EPYC).", "HSE06 relaxation and displacements, in VASP, in the small cell (72 atoms): 9,512 s on 32 vCPUs (AMD EPYC).", "PBEsol relaxation and displacements, in VASP, in the small cell (72 atoms): 1,211 s on 16 vCPUs (AMD EPYC).", "RPBE relaxation and displacements, in VASP, in the small cell (72 atoms): 832 s on 16 vCPUs (Intel Xeon).", "r²SCAN single point at another spin, in VASP, in the small cell (72 atoms): 243 s on 16 vCPUs (Intel Xeon)."]}